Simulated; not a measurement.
{"formula": "Y2Ir7", "space_group": "R-3m", "property": "plasma frequency and Fermi velocity", "method": {"name": "r²SCAN", "program": "The DFT code and BoltzTraP2 26.3.1", "known_error": "In our tests on 28 metals, its plasma frequencies missed the measured ones by 13% in the median and were mostly too high, most of all in the magnets Fe and FeSn, at 1.7 and 2.6 times the measured."}, "notes": ["BoltzTraP2 interpolated the bands from 1572 irreducible k-points. The sums over the Fermi surface are at 300 K, without spin–orbit coupling. The plasma frequency is Drude's, unscreened. All electrons are taken to have one mean free path λ, which isn't calculated. Correlations that make electrons heavier are left out."], "values": {"plasma_frequency_eV": 3.02, "rms_fermi_velocity_1e5_m_per_s": 2.74, "resistivity_times_mean_free_path_1e-16_ohm_m2": 16.5, "lowest_plasma_frequency_eV": 2.45, "highest_plasma_frequency_eV": 3.26, "resistivity_times_mean_free_path_along_best_axis_1e-16_ohm_m2": 14.9, "resistivity_times_mean_free_path_along_worst_axis_1e-16_ohm_m2": 21.0}, "structure": {"cell": {"a": 5.265, "c": 39.181}, "sites": [["Y", "6c", 0, 0, 0.3529], ["Y", "6c", 0, 0, 0.4509], ["Ir", "3a", 0, 0, 0], ["Ir", "6c", 0, 0, 0.1108], ["Ir", "6c", 0, 0, 0.2224], ["Ir", "9d", 0.5, 0, 0.5], ["Ir", "18h", 0.1666, 0.8334, 0.7232]], "relaxed_in": "r²SCAN", "starting_structure": "a guess, made by putting other elements into another crystal's structure, and relaxing or resizing it with learned potentials"}, "ground_state": {"method": "r²SCAN", "program": "dft", "energy_above_hull_meV_per_atom": 36, "magnetic_order": "none"}, "notes_on_the_results": {"notes": ["The plasma frequency is 3.26 eV in the ab plane and 2.45 along c, with a root mean square of 3.02. On their own k-mesh, these sums have 0.81 states per eV and atom at the Fermi level.", "The resistivity times λ is 14.9 × 10⁻¹⁶ Ω m² in the ab plane and 21.0 along c, with a harmonic mean of 16.5."]}, "run_times": {"this_property": ["r²SCAN single point with band energies, 11 runs (18 atoms, 169 k-points): from 15 s (bands at 42 k-points) to 1.8 min (bands at 524 k-points) on 16 vCPUs (Intel Xeon), summing to 11 min.", "BoltzTraP2, band interpolation and Boltzmann transport, 5 runs (18 atoms, 13 bands): from 4 s (42 irreducible k-points) to 19 s (1,572 irreducible k-points) on 4 vCPUs (AMD EPYC), summing to 37 s.", "Together these used 2.9 vCPU-hours."]}}